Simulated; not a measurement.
{"property": "how strain changes a point defect's energies", "host": "bixbyite In2O3", "formula": "In2O3", "defect": "Ir on a site of In", "symbol": "Ir_In", "method": "Plane-wave PAW DFT, in a supercell of 160 sites with one k-point away from Γ, Gaussian smearing of 0.01 eV and no symmetry, at 0 K and without vibrations, dispersion or spin–orbit coupling. Each charge starts from its own lowest site, structure and spin, which a search of many sites, rebonded shapes and random moves had found in r²SCAN and HSE06, without strain. HSE06 relaxed the atoms to 0.005 eV/Å without strain, and to 0.01 at each strain of the series. DD-r²SCAN and r²SCAN each moved the atoms again, without strain. Each method has its own lattice and elastic constants, and its cutoff's middle is 510 eV in HSE06, 570 eV in DD-r²SCAN and 570 eV in r²SCAN. DD-r²SCAN is a dielectric-dependent global hybrid on r²SCAN, whose 23.2% of exact exchange is the inverse of r²SCAN's optical permittivity. Each relaxed cell was searched for lower electronic states, with an open shell's net spin held. A strained one starts from the unstrained structure and magnetic order, so another form may come lower under strain. Dipoles come from the stress less the perfect supercell's, averaged over the defect's own symmetry. Charged formation energies have Kumagai and Oba's correction, with r²SCAN's static permittivity and its slope in the strain. Their dipoles take the band edge's own slope, in place of the program's estimated offset.", "known_error": "Against measurements, and as a share of their mean size, HSE06 missed the volumes of 12 dopants in Si, Ge, GaAs and diamond by 20% on average, the pressure shifts of 16 levels in Si, Ge, GaAs and InP by 19%, and the traceless dipoles of 6 defects in Si and diamond by 26%, with every clear sign right. Most of those levels' shifts are largely the band's own. No other host was checked, and so no oxide or nitride.", "definitions": "Strain and stress are positive in tension. The conventional cell's a lies along x and its b in the plane of x and y, and tensors are listed as xx, yy, zz, yz, xz and xy. The elastic dipole is minus the formation energy's slope in the strain, with the atoms' chemical potentials fixed. The relaxation volume is that energy's slope in the pressure, where 1 Å³ is 6.24 meV/GPa. It's the crystal's change of volume at a fixed number of sites. An atom's listed neighbours are only its nearest, and may leave out bonds that are over about a tenth longer. A charged defect's values depend on where its electrons go, and have the Fermi level tied to the valence band's top unless they name the conduction band. Where a strain splits either edge, dipoles and slopes take its mean, while the series takes the highest valence state and the lowest conduction one. Under biaxial strain the crystal is a film on the named plane with a free face, and under uniaxial stress a bar along the named direction with free sides, both by linear elasticity. Planes or directions that are alike in HSE06 are listed apart where another method tells them apart. They may be alike only by chance. Otherwise that method's state has less symmetry, or a slight distortion was averaged away in HSE06, and then which of them is singled out is arbitrary. Slopes are for the printed orientation under each equivalent plane or direction. The series takes at each sign the one that lowers the energy most, as if the defect could turn. Each charge is oriented and turned by itself, so the difference of two charges' printed slopes needn't be a level's. The values hold only for the printed form and its copies under the host's symmetry. Any form on an unlike site or along an unlike bond wasn't strained, though it can lie close in energy and have slopes of the other sign.", "notes": ["By the search it can also take the charge +3, at which it wasn't strained.", "All the methods share a supercell and k-point that needn't have the host's symmetry. Where an unpaired electron has nearly equal orbitals to choose from, that can pick one or turn the dipole."], "host_crystal": {"space_group": "Ia-3", "a_b_c_Å": {"HSE06": [10.139, 10.139, 10.139], "DD-r²SCAN": [10.079, 10.079, 10.079], "r²SCAN": [10.157, 10.157, 10.157]}, "volume_per_atom_Å3": {"HSE06": 13.03, "DD-r²SCAN": 12.8, "r²SCAN": 13.1}, "bulk_modulus_GPa": {"HSE06": 171, "DD-r²SCAN": 186, "r²SCAN": 169}, "elastic_constants_in_HSE06_GPa": {"C11": 260, "C12": 127, "C44": 67}, "band_gap_eV": {"HSE06": 2.64, "DD-r²SCAN": 3.67, "r²SCAN": 1.67}, "gap_under_pressure_meV_per_GPa": {"HSE06": 37.1, "DD-r²SCAN": 35.6, "r²SCAN": 33.7}, "dipole_to_add_per_unit_charge_for_the_conduction_band_in_HSE06_eV": [6.3, 6.3, 6.3, 0.0, 0.0, 0.0]}, "states": [{"charge": 2, "net_spin_μB": 2, "structure_in_HSE06": {"point_group_within_0.04_Å": "-1", "in_words": "One Ir has 6 O at 1.90 to 2.02 Å, and lies on a site of In, which in the perfect crystal has 6 neighbours at a mean 2.18 Å. The host's other largest moves are O by 0.30 Å and O by 0.30 Å. The largest moments, in μB, are 1.25 on Ir, 0.21 on O and 0.21 on O.", "nearest_atoms_Å": ["Ir 0.00 0.00 0.00", "O 0.75 -1.22 1.26", "O -0.75 1.22 -1.26", "O -1.25 -1.32 -0.85", "O 1.25 1.32 0.85", "O -1.29 0.87 1.28", "O 1.29 -0.87 -1.28"]}, "Bader_charges_and_volumes_in_HSE06": "Ir +2.15 e and 11.7 Å³; the perfect host's In +1.97 e and 12.1 Å³; the perfect host's O -1.32 e and 13.6 Å³", "elastic_dipole_eV": {"HSE06": [-4.8, -2.9, -2.7, -0.8, -1.0, 1.5], "DD-r²SCAN": [-5.1, -3.2, -2.9, -0.6, -1.0, 1.3], "r²SCAN": [-4.3, -2.5, -2.4, -0.5, -0.8, 1.0]}, "relaxation_volume_Å3": {"HSE06": -3.2, "DD-r²SCAN": -3.2, "r²SCAN": -2.9}, "relaxation_volume_with_the_Fermi_level_at_the_conduction_band_Å3": {"HSE06": 8.6, "DD-r²SCAN": 8.2, "r²SCAN": 7.9}, "slopes_of_the_formation_energy": {"meV_per_%_of_biaxial_strain": {"(0 0 1)": {"HSE06": 51, "DD-r²SCAN": 54, "r²SCAN": 44}, "(0 1 0)": {"HSE06": 46, "DD-r²SCAN": 47, "r²SCAN": 42}, "(1 0 0)": {"HSE06": 9, "DD-r²SCAN": 9, "r²SCAN": 6}}, "meV_per_%_of_strain_under_uniaxial_stress": {"[1 1 0]": {"HSE06": -3, "DD-r²SCAN": 1, "r²SCAN": 2}, "[1 -1 0]": {"HSE06": 37, "DD-r²SCAN": 36, "r²SCAN": 28}, "[1 0 -1]": {"HSE06": 2, "DD-r²SCAN": 3, "r²SCAN": 4}, "[1 0 1]": {"HSE06": 29, "DD-r²SCAN": 30, "r²SCAN": 25}, "[0 1 -1]": {"HSE06": -7, "DD-r²SCAN": -4, "r²SCAN": -4}, "[0 1 1]": {"HSE06": 13, "DD-r²SCAN": 11, "r²SCAN": 8}}}}, {"charge": 1, "net_spin_μB": 1, "structure_in_HSE06": {"point_group_within_0.04_Å": "-1", "in_words": "One Ir has 6 O at 2.00 to 2.06 Å, and lies on a site of In, which in the perfect crystal has 6 neighbours at a mean 2.18 Å. The largest moments, in μB, are 0.73 on Ir.", "nearest_atoms_Å": ["Ir 0.00 0.00 0.00", "O 0.85 -1.24 1.32", "O -0.85 1.24 -1.32", "O -1.28 0.86 1.28", "O 1.28 -0.86 -1.28", "O -1.29 -1.33 -0.90", "O 1.29 1.33 0.90"]}, "Bader_charges_and_volumes_in_HSE06": "Ir +1.86 e and 12.9 Å³", "elastic_dipole_eV": {"HSE06": [-6.4, -6.5, -5.1, 0.1, -0.1, 0.4], "DD-r²SCAN": [-6.5, -6.7, -5.2, 0.3, 0.1, 0.4], "r²SCAN": [-5.8, -5.8, -4.4, 0.4, 0.2, 0.2]}, "relaxation_volume_Å3": {"HSE06": -5.6, "DD-r²SCAN": -5.3, "r²SCAN": -5.0}, "relaxation_volume_with_the_Fermi_level_at_the_conduction_band_Å3": {"HSE06": 0.3, "DD-r²SCAN": 0.4, "r²SCAN": 0.4}, "slopes_of_the_formation_energy": {"meV_per_%_of_biaxial_strain": {"(0 0 1)": {"HSE06": 79, "DD-r²SCAN": 80, "r²SCAN": 72}, "(0 1 0)": {"HSE06": 51, "DD-r²SCAN": 49, "r²SCAN": 43}, "(1 0 0)": {"HSE06": 54, "DD-r²SCAN": 53, "r²SCAN": 44}}, "meV_per_%_of_strain_under_uniaxial_stress": {"[1 1 0]": {"HSE06": 21, "DD-r²SCAN": 22, "r²SCAN": 22}, "[1 -1 0]": {"HSE06": 32, "DD-r²SCAN": 32, "r²SCAN": 27}, "[1 0 -1]": {"HSE06": 16, "DD-r²SCAN": 18, "r²SCAN": 17}, "[1 0 1]": {"HSE06": 18, "DD-r²SCAN": 16, "r²SCAN": 13}, "[0 1 -1]": {"HSE06": 20, "DD-r²SCAN": 22, "r²SCAN": 21}, "[0 1 1]": {"HSE06": 17, "DD-r²SCAN": 14, "r²SCAN": 9}}}}, {"charge": 0, "net_spin_μB": 0, "structure_in_HSE06": {"point_group_within_0.1_Å": "-3", "in_words": "One Ir has 6 O at 2.08 Å, and lies on a site of In, which in the perfect crystal has 6 neighbours at a mean 2.18 Å.", "nearest_atoms_Å": ["Ir 0.00 0.00 0.00", "O -1.30 -1.34 -0.93", "O 0.93 -1.30 1.34", "O -0.93 1.30 -1.34", "O -1.34 0.93 1.30", "O 1.30 1.34 0.93", "O 1.34 -0.93 -1.30"]}, "Bader_charges_and_volumes_in_HSE06": "Ir +1.47 e and 14.6 Å³", "elastic_dipole_eV": {"HSE06": [-6.1, -6.1, -6.1, 0.7, 0.7, -0.7], "DD-r²SCAN": [-6.1, -6.1, -6.1, 0.8, 0.8, -0.8], "r²SCAN": [-5.5, -5.5, -5.5, 1.0, 1.0, -1.0]}, "relaxation_volume_Å3": {"HSE06": -5.7, "DD-r²SCAN": -5.2, "r²SCAN": -5.2}, "slopes_of_the_formation_energy": {"meV_per_%_of_biaxial_strain": {"(0 0 1), (0 1 0), (1 0 0)": {"HSE06": 62, "DD-r²SCAN": 60, "r²SCAN": 55}}, "meV_per_%_of_strain_under_uniaxial_stress": {"[1 1 0], [1 0 -1], [0 1 -1]": {"HSE06": 31, "DD-r²SCAN": 32, "r²SCAN": 32}, "[1 -1 0], [1 0 1], [0 1 1]": {"HSE06": 11, "DD-r²SCAN": 10, "r²SCAN": 5}}}}], "levels": [{"transition": "(+2/+1)", "above_the_valence_band_eV": {"HSE06": 1.14, "DD-r²SCAN": 1.52, "r²SCAN": 0.67}, "growth_of_its_distance_from_the_valence_band_meV_per_GPa": {"HSE06": -15, "DD-r²SCAN": -13, "r²SCAN": -13}, "growth_of_its_distance_from_the_conduction_band_meV_per_GPa": {"HSE06": 52, "DD-r²SCAN": 48, "r²SCAN": 47}}, {"transition": "(+1/0)", "above_the_valence_band_eV": {"HSE06": 2.13, "DD-r²SCAN": 2.6, "r²SCAN": 1.55}, "growth_of_its_distance_from_the_valence_band_meV_per_GPa": {"HSE06": -1, "DD-r²SCAN": 0, "r²SCAN": -1}, "growth_of_its_distance_from_the_conduction_band_meV_per_GPa": {"HSE06": 38, "DD-r²SCAN": 35, "r²SCAN": 35}}], "agreement_of_the_methods": "Each of the defect's volumes and slopes has 3 methods. Of the 25 that aren't close to zero, they agree on every sign, and their range is a median 12% of the largest size. They agree on the order of the charges' volumes.", "series_in_HSE06": {"hydrostatic_pressure": {"volume_change_%": [-1.5, 0.0, 1.5], "pressure_GPa": [2.66, 0.0, -2.47], "band_gap_eV": [2.734, 2.637, 2.543], "charge_+2": {"change_in_formation_energy_meV": [-52, 0, 46], "the_same_at_the_conduction_band_meV": [141, 0, -143], "mean_distance_from_Ir_to_its_6_nearest_O_Å": [1.97, 1.975, 1.981]}, "charge_+1": {"change_in_formation_energy_meV": [-90, 0, 88], "the_same_at_the_conduction_band_meV": [6, 0, -7], "mean_distance_from_Ir_to_its_6_nearest_O_Å": [2.017, 2.024, 2.03]}, "charge_0": {"change_in_formation_energy_meV": [-92, 0, 90], "mean_distance_from_Ir_to_its_6_nearest_O_Å": [2.073, 2.08, 2.088]}, "(+2/+1)_above_the_valence_band_eV": [1.103, 1.141, 1.183], "(+1/0)_above_the_valence_band_eV": [2.13, 2.132, 2.135]}, "biaxial_strain_on_(0 0 1)_unless_another_is_named": {"strain_%": [-2.0, -1.0, 0.0, 1.0, 2.0], "stress_GPa": [-5.54, -2.7, 0.0, 2.56, 4.99], "volume_change_per_unit_strain": 1.02, "band_gap_eV": [2.72, 2.685, 2.637, 2.558, 2.467], "rise_of_the_valence_top_beyond_its_mean_slope_meV": [38, 15, 0, 13, 33], "charge_+2": {"plane": ["(0 0 1)", "(0 0 1)", null, "(1 0 0)", "(1 0 0)"], "change_in_formation_energy_meV": [-32, -22, 0, 29, 66], "the_same_at_the_conduction_band_meV": [133, 73, 0, -130, -275], "mean_distance_from_Ir_to_its_6_nearest_O_Å": [1.969, 1.972, 1.975, 1.98, 1.984]}, "charge_+1": {"plane": ["(0 0 1)", "(0 0 1)", null, "(0 1 0)", "(0 1 0)"], "change_in_formation_energy_meV": [-124, -64, 0, 62, 130], "the_same_at_the_conduction_band_meV": [-41, -17, 0, -17, -41], "mean_distance_from_Ir_to_its_6_nearest_O_Å": [2.015, 2.019, 2.024, 2.028, 2.033]}, "charge_0": {"change_in_formation_energy_meV": [-127, -63, 0, 62, 126], "mean_distance_from_Ir_to_its_6_nearest_O_Å": [2.07, 2.075, 2.08, 2.086, 2.091]}, "(+2/+1)_above_the_valence_band_eV": [1.05, 1.099, 1.141, 1.174, 1.205], "(+1/0)_above_the_valence_band_eV": [2.129, 2.134, 2.132, 2.132, 2.128]}, "uniaxial_stress_along_[1 1 0]_unless_another_is_named": {"strain_%": [-1.0, 0.0, 1.0], "stress_GPa": [-1.81, 0.0, 1.74], "volume_change_per_unit_strain": 0.35, "band_gap_eV": [2.654, 2.637, 2.612], "rise_of_the_valence_top_beyond_its_mean_slope_meV": [5, 0, 3], "charge_+2": {"direction": ["[1 -1 0]", null, "[0 1 -1]"], "change_in_formation_energy_meV": [-26, 0, -4], "the_same_at_the_conduction_band_meV": [7, 0, -55], "mean_distance_from_Ir_to_its_6_nearest_O_Å": [1.975, 1.975, 1.976]}, "charge_+1": {"direction": ["[1 -1 0]", null, "[1 0 -1]"], "change_in_formation_energy_meV": [-26, 0, 18], "the_same_at_the_conduction_band_meV": [-10, 0, -7], "mean_distance_from_Ir_to_its_6_nearest_O_Å": [2.023, 2.024, 2.025]}, "charge_0": {"direction": ["[1 1 0]", null, "[1 -1 0]"], "change_in_formation_energy_meV": [-32, 0, 12], "mean_distance_from_Ir_to_its_6_nearest_O_Å": [2.078, 2.08, 2.081]}, "(+2/+1)_above_the_valence_band_eV": [1.141, 1.141, 1.163], "(+1/0)_above_the_valence_band_eV": [2.126, 2.132, 2.126]}}, "run_times": ["HSE06 relaxation and search for lower states of the perfect supercell, in the DFT code (160 atoms): 33 s on one H200.", "HSE06 relaxation and search for lower states, in the DFT code, 3 runs (160 atoms): 36 to 78 s each on one H100.", "HSE06 relaxations and searches for lower states under strain of the perfect supercell, in the DFT code (160 atoms): 53 s on one H100.", "HSE06 relaxations and searches for lower states under strain of the perfect supercell, in the DFT code, 7 runs (160 atoms): 51 to 116 s each on one H200.", "HSE06 relaxations and searches for lower states under strain, in the DFT code, 3 runs (160 atoms): 233 to 513 s each on one H100.", "DD-r²SCAN relaxation and search for lower states of the perfect supercell, in the DFT code (160 atoms): 50 s on one H100.", "DD-r²SCAN relaxation and search for lower states, in the DFT code, 3 runs (160 atoms): 60 to 128 s each on one H100.", "r²SCAN relaxation and search for lower states of the perfect supercell, in the DFT code (160 atoms): 91 s on 16 vCPUs (AMD EPYC).", "r²SCAN relaxation and search for lower states, in the DFT code, 3 runs (160 atoms): 223 to 518 s each on 16 vCPUs (Intel Xeon)."]}